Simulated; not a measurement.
{"material": "Pm-3m Ba₃SnO(100) on Pnma AlO₂H(100)", "family": "metals on semiconductors and insulators", "design": {"substrate": "AlO2H", "film": "Ba3SnO", "fit": 1}, "method": "One abrupt interface between two stoichiometric slabs in vacuum, at 0 K, with the film strained to the substrate. Indices are on the axes of each space group's standard setting. Each crystal was relaxed beforehand in r²SCAN+rVV10 in VASP. The learned potential PET-MAD ranked its faces and endings, and with D3 chose the arrangement, and but for magnetic metals and some other magnets set the film's thinning and inner displacements and each slab's far face, which DFT holds as they are. r²SCAN+rVV10 in our DFT code (PAW, 480 eV, dipole correction) relaxed up to 6 Å on each side of the interface, and the same atoms of each slab alone, for up to three pairs of endings. The values are those of the pair with the highest work of separation less the cost of its two cuts, which is the potential's less what the bare slabs gain in DFT. Band edges are those of the unstrained bulk crystals in HSE06, plus any spin–orbit shift from r²SCAN in VASP, lined up by the atoms' potentials in each slab's middle, and followed to the interface along any field there.", "check_against_measurements": {"summary": "The barriers were compared with published measurements on 249 pairs, whatever face was measured and with a pair's two barriers related by its measured gap, and were 0.45 eV off for electrons and 0.53 for holes (root mean square), with the largest misses on wide gaps. Their differences between two substrates under one metal beat predicting none, though for electrons only narrowly without the gaps of over 5 eV, but those between two metals on one substrate didn't: they were 0.44 eV off against 0.38, though 70% of those measured at 0.2 eV or more had the right sign. The works were compared with those of 62 pairs, mostly from liquid drops on ceramics or glass and then raised by 28% (the median by which the solid metals' calculated surface energies exceed their liquids' measured surface tensions), and were 0.76 J/m² too high on average, most of all on nitrides, SiC and diamond, and their differences were worse than predicting none (1.04 against 0.54 J/m²). The dipole is unchecked. Where two metals' barriers were calculated to differ by 0.65 eV or more, the measured difference was typically a third of that, so a ranking of metals is the calculation's, and may not hold in real contacts. The 25 electron barriers that were calculated at 0.6 eV or less, with 1.5 eV or more for holes, were 0.5 eV too low on average. About a fifth of the library was added after this comparison: most of its magnets, ordered alloys and semimetals, every crystal of over 24 atoms, and those with Pr, Nd or a noble gas. Eleven electron barriers with those metals, seven of them Cr's, were then 0.77 eV off, or 0.43 without Cr on BN, which was 2.2 eV too low. Three more were stopped unfinished.", "properties": {"electron barrier": {"bar": "missed, with an error in a change of substrate of 0.63 eV, against a bar of 0.40 and 1.31 for predicting no change", "least_change_taken_as_resolved": "0.65 eV"}, "hole barrier": {"bar": "missed, with an error in a change of substrate of 0.80 eV, against a bar of 0.40 and 1.71 for predicting no change", "least_change_taken_as_resolved": "0.8 eV"}}, "failed": {"a barrier's change between two metals on one substrate": "an error of 0.44 eV, against a bar of 0.40 and 0.38 for predicting no change", "work of separation": "an error in a change of 1.04 J/m², against a bar of 0.45 and 0.54 for predicting no change"}}, "known_limit": "Against measurements of liquid metals on crystals with a gap, this method's works of separation did worse than predicting no change. They are those of ideal, clean faces, and can be many times the measured ones, above all on diamond, SiC and nitrides.", "warnings": ["Nothing tests how far the two crystals would react in time, or whether this interface could be grown. Other faces, endings or oxygen contents can give very different values."], "caution": "Some of these results are doubtful; see the notes after them.", "substrate": {"formula": "AlO2H", "space_group": "Pnma", "lattice_lengths_A": [9.377, 2.834, 4.359], "face": "(100)", "cells_in_the_ending": 1, "outer_planes_before_relaxing": "O, H at 0.3 Å, Al at 0.8 Å, O at 1.4 Å", "on_the_relaxed_bare_face": "each element's outermost atom lies at a depth of 0.0 Å for H, 0.1 Å for O and 1.1 Å for Al", "hse06_gap_eV": 7.85, "r2scan_rvv10_gap_without_spin_orbit_coupling_eV": 6.74, "spin_orbit_coupling_included": false, "bare_ionisation_energy_eV": 7.96, "bare_electron_affinity_eV": 0.11}, "film": {"formula": "Ba3SnO", "space_group": "Pm-3m", "lattice_lengths_A": [5.438, 5.438, 5.438], "face": "(100)", "cells_in_the_ending": 1, "outer_planes_before_relaxing": "Ba₂O, BaSn at 2.7 Å", "on_the_relaxed_bare_face": "each element's outermost atom lies at a depth of 0.0 Å for Ba, 0.5 Å for O and 3.1 Å for Sn", "note": "The lattice lengths are the unstrained crystal's, and the bare levels the strained film's.", "bare_work_function_eV": 2.61}, "fit": "3 cells of Ba₃SnO(100) on 7 of AlO₂H(100), with [010] along [011], in 86.5 Å² and 269 atoms; the film is strained by +2.2% and −4.6% in the plane and +1.1% along its normal", "values": {"electron_barrier_eV": 1.91, "hole_barrier_eV": 5.94, "work_of_separation_J_per_m2": 0.59, "shortest_distance_across_A": 1.01, "interface_dipole_eV": 0.6}, "standard_errors": {}, "definitions": {"electron_barrier_eV": "The substrate's conduction edge less the Fermi level.", "hole_barrier_eV": "The Fermi level less the substrate's valence edge.", "work_of_separation_J_per_m2": "The energy to part the interface into two relaxed slabs, with the film still strained.", "shortest_distance_across_A": "The shortest distance between an atom of the substrate and one of the film.", "interface_dipole_eV": "How far joining raises the film's levels against the substrate's, from where a common vacuum level puts them."}, "search": ["the learned potential PET-MAD, with D3's dispersion, relaxed 32 placings of 2 pairs of endings, and has a work of separation of 0.81 J/m² for this one", "AlO₂H ends, before relaxing and in one cell of its face, in O, H at 0.3 Å, Al at 0.8 Å, O at 1.4 Å", "Ba₃SnO ends, before relaxing and in one cell of its face, in Ba₂O, BaSn at 2.7 Å"], "other_endings": ["in the same DFT with Ba₃SnO ending in BaSn, Ba₂O at 2.7 Å, which ranks 0.08 J/m² behind: electron barrier 3.15 eV, hole barrier 4.70 eV, dipole −0.24 eV and work of separation 0.52 J/m², with a bare work function of 3.02 eV for Ba₃SnO and Sn–H nearest across (its joined cell's furthest atom, of H, moved 1.91 Å; less sure, for a rearranged joined cell)"], "bonding": "shortest distance across 1.01 Å (O–H, the film's atom first); contacts within 1.17 times their covalent radii and 0.7 Å of both atoms' shortest: O–H 1.2 per nm² at 1.01 Å, Ba–O 8.1 per nm² at 2.76–3.22 Å", "structure": {"cell_A": [[2.834, 4.359, 0.0], [-14.17, 8.719, 0.0], [0.0, 0.0, 48.0]], "symbols": "O H Al O O Al H O O H Al O O Al H O O H Al O O Al H O O H Al O O Al H O O H Al O O Al H O O H Al O O Al H O O H Al O O Al H O O H Al O O Al H O O H Al O O Al H O O H Al O O Al H O O H Al O O Al H O O H Al O O Al H O O H Al O O Al H O O H Al O O Al H O O H Al O O Al H O O H Al O O Al H O O H Al O O Al H O O H Al O O Al H O O H Al O O Al H O O H Al O O Al H O O H Al O O Al H O O H Al O O Al H O O H Al O O Al H O O H Al O O Al H O O H Al O O Al H O O H Al O O Al H O O H Al O O Al H O O H Al O O Al H O Ba Sn Ba Ba O Ba Sn Ba Ba O Ba Sn Ba Ba O Ba Sn Ba Ba O Ba Sn Ba Ba O Ba Sn Ba Ba O Ba Sn Ba Ba O Ba Sn Ba Ba O Ba Sn Ba Ba O", "substrate_atoms": 224, "positions_from_the_learned_potential_A": [[-10.63, 9.28, 6.76], [-10.63, 10.25, 6.73], [-12.04, 8.53, 7.76], [-10.63, 11.76, 8.17], [-9.21, 9.62, 9.21], [-10.63, 10.7, 9.68], [-12.05, 8.35, 10.21], [-9.21, 11.76, 10.53], [-10.63, 10.03, 11.55], [-10.63, 9.09, 11.89], [-9.21, 11.1, 12.38], [-10.63, 12.18, 12.9], [-9.21, 10.0, 13.88], [-10.63, 8.92, 14.39], [-9.21, 11.27, 14.89], [-12.04, 7.85, 15.23], [-10.63, 9.59, 16.24], [-10.63, 10.53, 16.58], [-12.04, 8.52, 17.07], [-10.63, 11.8, 17.59], [-9.21, 9.62, 18.56], [-10.63, 10.69, 19.08], [-12.04, 8.35, 19.57], [-9.21, 11.77, 19.92], [-10.64, 10.04, 20.96], [-10.61, 9.1, 21.27], [-9.2, 11.12, 21.73], [-10.63, 12.19, 22.28], [-9.22, 10.07, 23.24], [-10.59, 8.94, 23.72], [-9.2, 11.49, 24.46], [-12.04, 8.09, 24.72], [-7.79, 9.28, 6.76], [-7.79, 10.25, 6.73], [-9.21, 8.53, 7.76], [-10.63, 7.4, 8.17], [-6.38, 9.62, 9.21], [-7.79, 10.7, 9.68], [-9.21, 8.35, 10.21], [-9.21, 7.4, 10.53], [-7.79, 10.03, 11.55], [-7.79, 9.09, 11.89], [-9.21, 6.74, 12.38], [-10.63, 7.82, 12.9], [-6.38, 10.0, 13.88], [-7.79, 8.92, 14.39], [-9.21, 6.91, 14.89], [-9.21, 7.85, 15.23], [-7.79, 9.59, 16.24], [-7.79, 10.53, 16.58], [-9.21, 8.52, 17.07], [-10.63, 7.44, 17.59], [-6.38, 9.62, 18.56], [-7.79, 10.69, 19.08], [-9.21, 8.35, 19.57], [-9.21, 7.41, 19.92], [-7.79, 10.04, 20.96], [-7.8, 9.1, 21.26], [-9.21, 6.74, 21.79], [-10.62, 7.83, 22.31], [-6.38, 10.02, 23.31], [-7.82, 8.94, 23.7], [-9.17, 7.94, 25.82], [-9.2, 8.45, 24.91], [-4.96, 4.92, 6.76], [-4.96, 5.89, 6.73], [-6.38, 4.17, 7.76], [-4.96, 7.4, 8.17], [-3.54, 5.26, 9.21], [-4.96, 6.34, 9.68], [-6.38, 3.99, 10.21], [-3.54, 7.4, 10.53], [-4.96, 5.67, 11.55], [-4.96, 4.73, 11.89], [-3.54, 6.74, 12.38], [-4.96, 7.82, 12.9], [-3.54, 5.64, 13.88], [-4.96, 4.56, 14.39], [-3.54, 6.91, 14.89], [-3.54, 7.85, 15.23], [-4.96, 5.23, 16.24], [-4.96, 6.17, 16.58], [-6.38, 4.16, 17.07], [-4.96, 7.44, 17.59], [-3.54, 5.26, 18.56], [-4.96, 6.34, 19.08], [-6.38, 3.99, 19.57], [-3.54, 7.41, 19.92], [-4.96, 5.67, 20.98], [-4.97, 4.73, 21.28], [-3.55, 6.74, 21.75], [-4.96, 7.8, 22.31], [-3.54, 5.68, 23.35], [-4.96, 4.54, 23.72], [-3.58, 7.08, 24.37], [-3.55, 8.02, 24.7], [-7.79, 4.92, 6.76], [-7.79, 5.89, 6.73], [-6.38, 8.53, 7.76], [-7.79, 7.4, 8.17], [-6.38, 5.26, 9.21], [-7.79, 6.34, 9.68], [-6.38, 8.35, 10.21], [-6.38, 7.4, 10.53], [-7.79, 5.67, 11.55], [-4.96, 9.09, 11.89], [-6.38, 6.74, 12.38], [-7.79, 7.82, 12.9], [-6.38, 5.64, 13.88], [-4.96, 8.92, 14.39], [-6.38, 6.91, 14.89], [-6.38, 7.85, 15.23], [-7.79, 5.23, 16.24], [-7.79, 6.17, 16.58], [-6.38, 8.52, 17.07], [-7.79, 7.44, 17.59], [-6.38, 5.26, 18.56], [-7.79, 6.34, 19.08], [-6.38, 8.35, 19.57], [-6.38, 7.41, 19.92], [-7.78, 5.68, 20.98], [-4.96, 9.09, 21.26], [-6.39, 6.75, 21.77], [-7.8, 7.8, 22.33], [-6.37, 5.68, 23.36], [-4.98, 8.92, 23.7], [-6.41, 7.14, 24.48], [-6.4, 8.08, 24.76], [-2.12, 4.92, 6.76], [-2.12, 5.89, 6.73], [-3.54, 4.17, 7.76], [-2.13, 7.4, 8.17], [-0.71, 5.26, 9.21], [-2.13, 6.34, 9.68], [-3.54, 3.99, 10.21], [-3.54, 3.04, 10.53], [-2.13, 5.67, 11.55], [-2.13, 4.73, 11.89], [-3.54, 2.38, 12.38], [-4.96, 3.46, 12.9], [-0.71, 5.64, 13.88], [-2.13, 4.56, 14.39], [-3.54, 2.55, 14.89], [-3.54, 3.49, 15.23], [-2.13, 5.23, 16.24], [-2.13, 6.17, 16.58], [-3.54, 4.16, 17.07], [-4.96, 3.08, 17.59], [-0.71, 5.26, 18.56], [-2.13, 6.34, 19.08], [-3.54, 3.99, 19.57], [-3.54, 3.05, 19.92], [-2.13, 5.67, 20.97], [-2.13, 4.72, 21.25], [-3.55, 2.38, 21.74], [-4.96, 3.44, 22.3], [-0.71, 5.69, 23.32], [-2.12, 4.54, 23.67], [-3.52, 2.72, 24.34], [-3.52, 3.65, 24.69], [-13.46, 9.28, 6.76], [0.71, 1.53, 6.73], [2.13, 4.17, 7.76], [0.71, 3.04, 8.17], [-12.04, 9.62, 9.21], [0.71, 1.98, 9.68], [2.12, 3.99, 10.21], [-12.04, 11.76, 10.53], [0.71, 1.31, 11.55], [-13.46, 9.09, 11.89], [-12.04, 11.1, 12.38], [0.71, 3.46, 12.9], [-12.04, 10.0, 13.88], [-13.46, 8.92, 14.39], [-12.04, 11.27, 14.89], [2.13, 3.49, 15.23], [-13.46, 9.59, 16.24], [0.71, 1.81, 16.58], [2.13, 4.16, 17.07], [0.71, 3.08, 17.59], [-12.04, 9.62, 18.56], [0.71, 1.98, 19.08], [2.13, 3.99, 19.57], [-12.04, 11.77, 19.92], [0.71, 1.32, 20.97], [-13.46, 9.08, 21.27], [-12.03, 11.11, 21.74], [0.71, 3.46, 22.28], [-12.04, 10.07, 23.34], [-13.45, 8.93, 23.69], [-12.05, 11.47, 24.38], [2.13, 3.7, 24.66], [0.71, 4.92, 6.76], [-2.12, 1.53, 6.73], [-0.71, 4.17, 7.76], [-2.13, 3.04, 8.17], [-0.71, 0.9, 9.21], [-2.13, 1.98, 9.68], [-0.71, 3.99, 10.21], [-0.71, 3.04, 10.53], [-2.13, 1.31, 11.55], [0.71, 4.73, 11.89], [-0.71, 2.38, 12.38], [-2.13, 3.46, 12.9], [-0.71, 1.28, 13.88], [0.71, 4.56, 14.39], [-0.71, 2.55, 14.89], [-0.71, 3.49, 15.23], [0.71, 5.23, 16.24], [-2.13, 1.81, 16.58], [-0.71, 4.16, 17.07], [-2.13, 3.08, 17.59], [-0.71, 0.9, 18.56], [-2.13, 1.98, 19.08], [-0.71, 3.99, 19.57], [-0.71, 3.05, 19.92], [-2.12, 1.31, 20.97], [0.71, 4.72, 21.25], [-0.7, 2.38, 21.74], [-2.12, 3.45, 22.27], [-0.71, 1.35, 23.34], [0.72, 4.56, 23.67], [-0.66, 2.76, 24.45], [-0.7, 3.72, 24.7], [0.43, 1.81, 41.27], [-0.51, 5.44, 40.81], [1.85, 3.99, 38.33], [-1.93, 3.27, 38.32], [0.43, 1.82, 38.47], [0.43, 1.81, 35.59], [-0.51, 5.45, 35.59], [1.85, 3.99, 32.84], [-1.93, 3.27, 32.84], [0.43, 1.81, 32.84], [0.37, 1.81, 30.12], [-0.51, 5.44, 29.9], [1.83, 3.92, 27.43], [-1.9, 3.25, 27.3], [0.38, 1.76, 27.51], [-9.01, 7.62, 41.27], [-9.96, 11.26, 40.81], [-7.59, 9.8, 38.33], [-11.37, 9.08, 38.32], [-9.02, 7.63, 38.47], [-9.02, 7.63, 35.59], [-9.96, 11.26, 35.59], [-7.6, 9.8, 32.84], [-11.38, 9.08, 32.84], [-9.02, 7.63, 32.84], [-9.04, 7.62, 30.07], [-9.95, 11.22, 29.94], [-7.5, 9.72, 27.24], [-11.46, 9.01, 27.47], [-9.1, 7.58, 27.36], [-4.29, 4.72, 41.27], [-5.24, 8.35, 40.81], [-2.87, 6.9, 38.33], [-6.65, 6.17, 38.32], [-4.29, 4.72, 38.47], [-4.29, 4.72, 35.59], [-5.24, 8.35, 35.59], [-2.87, 6.9, 32.84], [-6.65, 6.17, 32.84], [-4.29, 4.72, 32.84], [-4.2, 4.72, 30.11], [-5.22, 8.38, 29.93], [-2.81, 6.97, 27.28], [-6.53, 6.2, 27.49], [-4.35, 4.88, 27.56]], "relaxed_positions_A": [[-10.63, 9.28, 6.76], [-10.63, 10.25, 6.73], [-12.04, 8.53, 7.76], [-10.63, 11.76, 8.17], [-9.21, 9.62, 9.21], [-10.63, 10.7, 9.68], [-12.05, 8.35, 10.21], [-9.21, 11.76, 10.53], [-10.63, 10.03, 11.55], [-10.63, 9.09, 11.89], [-9.21, 11.1, 12.38], [-10.63, 12.18, 12.9], [-9.21, 10.0, 13.88], [-10.63, 8.92, 14.39], [-9.21, 11.27, 14.89], [-12.04, 7.85, 15.23], [-10.63, 9.59, 16.24], [-10.63, 10.53, 16.58], [-12.04, 8.52, 17.07], [-10.63, 11.8, 17.59], [-9.21, 9.62, 18.56], [-10.63, 10.69, 19.08], [-12.04, 8.35, 19.57], [-9.21, 11.77, 19.92], [-10.64, 10.04, 20.92], [-10.61, 9.1, 21.26], [-9.2, 11.12, 21.75], [-10.61, 12.19, 22.25], [-9.21, 10.05, 23.19], [-10.55, 8.91, 23.76], [-9.21, 11.48, 24.5], [-12.03, 8.07, 24.72], [-7.79, 9.28, 6.76], [-7.79, 10.25, 6.73], [-9.21, 8.53, 7.76], [-10.63, 7.4, 8.17], [-6.38, 9.62, 9.21], [-7.79, 10.7, 9.68], [-9.21, 8.35, 10.21], [-9.21, 7.4, 10.53], [-7.79, 10.03, 11.55], [-7.79, 9.09, 11.89], [-9.21, 6.74, 12.38], [-10.63, 7.82, 12.9], [-6.38, 10.0, 13.88], [-7.79, 8.92, 14.39], [-9.21, 6.91, 14.89], [-9.21, 7.85, 15.23], [-7.79, 9.59, 16.24], [-7.79, 10.53, 16.58], [-9.21, 8.52, 17.07], [-10.63, 7.44, 17.59], [-6.38, 9.62, 18.56], [-7.79, 10.69, 19.08], [-9.21, 8.35, 19.57], [-9.21, 7.41, 19.92], [-7.78, 10.03, 20.93], [-7.81, 9.09, 21.24], [-9.22, 6.71, 21.84], [-10.61, 7.82, 22.3], [-6.4, 9.96, 23.31], [-7.86, 8.89, 23.74], [-9.09, 7.86, 26.44], [-9.2, 8.45, 24.92], [-4.96, 4.92, 6.76], [-4.96, 5.89, 6.73], [-6.38, 4.17, 7.76], [-4.96, 7.4, 8.17], [-3.54, 5.26, 9.21], [-4.96, 6.34, 9.68], [-6.38, 3.99, 10.21], [-3.54, 7.4, 10.53], [-4.96, 5.67, 11.55], [-4.96, 4.73, 11.89], [-3.54, 6.74, 12.38], [-4.96, 7.82, 12.9], [-3.54, 5.64, 13.88], [-4.96, 4.56, 14.39], [-3.54, 6.91, 14.89], [-3.54, 7.85, 15.23], [-4.96, 5.23, 16.24], [-4.96, 6.17, 16.58], [-6.38, 4.16, 17.07], [-4.96, 7.44, 17.59], [-3.54, 5.26, 18.56], [-4.96, 6.34, 19.08], [-6.38, 3.99, 19.57], [-3.54, 7.41, 19.92], [-4.98, 5.66, 20.94], [-4.96, 4.71, 21.24], [-3.55, 6.71, 21.77], [-4.97, 7.78, 22.28], [-3.56, 5.65, 23.28], [-4.95, 4.49, 23.71], [-3.55, 7.04, 24.37], [-3.55, 7.99, 24.67], [-7.79, 4.92, 6.76], [-7.79, 5.89, 6.73], [-6.38, 8.53, 7.76], [-7.79, 7.4, 8.17], [-6.38, 5.26, 9.21], [-7.79, 6.34, 9.68], [-6.38, 8.35, 10.21], [-6.38, 7.4, 10.53], [-7.79, 5.67, 11.55], [-4.96, 9.09, 11.89], [-6.38, 6.74, 12.38], [-7.79, 7.82, 12.9], [-6.38, 5.64, 13.88], [-4.96, 8.92, 14.39], [-6.38, 6.91, 14.89], [-6.38, 7.85, 15.23], [-7.79, 5.23, 16.24], [-7.79, 6.17, 16.58], [-6.38, 8.52, 17.07], [-7.79, 7.44, 17.59], [-6.38, 5.26, 18.56], [-7.79, 6.34, 19.08], [-6.38, 8.35, 19.57], [-6.38, 7.41, 19.92], [-7.79, 5.67, 20.95], [-4.97, 9.08, 21.25], [-6.39, 6.72, 21.8], [-7.81, 7.78, 22.32], [-6.38, 5.64, 23.34], [-4.99, 8.87, 23.72], [-6.42, 7.09, 24.48], [-6.39, 8.03, 24.76], [-2.12, 4.92, 6.76], [-2.12, 5.89, 6.73], [-3.54, 4.17, 7.76], [-2.13, 7.4, 8.17], [-0.71, 5.26, 9.21], [-2.13, 6.34, 9.68], [-3.54, 3.99, 10.21], [-3.54, 3.04, 10.53], [-2.13, 5.67, 11.55], [-2.13, 4.73, 11.89], [-3.54, 2.38, 12.38], [-4.96, 3.46, 12.9], [-0.71, 5.64, 13.88], [-2.13, 4.56, 14.39], [-3.54, 2.55, 14.89], [-3.54, 3.49, 15.23], [-2.13, 5.23, 16.24], [-2.13, 6.17, 16.58], [-3.54, 4.16, 17.07], [-4.96, 3.08, 17.59], [-0.71, 5.26, 18.56], [-2.13, 6.34, 19.08], [-3.54, 3.99, 19.57], [-3.54, 3.05, 19.92], [-2.14, 5.66, 20.91], [-2.13, 4.72, 21.24], [-3.54, 2.36, 21.77], [-4.97, 3.44, 22.26], [-0.73, 5.6, 23.19], [-2.11, 4.54, 23.73], [-3.52, 2.76, 24.87], [-3.55, 3.75, 24.72], [-13.46, 9.28, 6.76], [0.71, 1.53, 6.73], [2.13, 4.17, 7.76], [0.71, 3.04, 8.17], [-12.04, 9.62, 9.21], [0.71, 1.98, 9.68], [2.12, 3.99, 10.21], [-12.04, 11.76, 10.53], [0.71, 1.31, 11.55], [-13.46, 9.09, 11.89], [-12.04, 11.1, 12.38], [0.71, 3.46, 12.9], [-12.04, 10.0, 13.88], [-13.46, 8.92, 14.39], [-12.04, 11.27, 14.89], [2.13, 3.49, 15.23], [-13.46, 9.59, 16.24], [0.71, 1.81, 16.58], [2.13, 4.16, 17.07], [0.71, 3.08, 17.59], [-12.04, 9.62, 18.56], [0.71, 1.98, 19.08], [2.13, 3.99, 19.57], [-12.04, 11.77, 19.92], [0.72, 1.32, 20.94], [-13.47, 9.09, 21.24], [-12.04, 11.1, 21.79], [0.73, 3.45, 22.29], [-12.01, 10.04, 23.34], [-13.44, 8.9, 23.68], [-12.02, 11.46, 24.46], [2.17, 3.7, 24.68], [0.71, 4.92, 6.76], [-2.12, 1.53, 6.73], [-0.71, 4.17, 7.76], [-2.13, 3.04, 8.17], [-0.71, 0.9, 9.21], [-2.13, 1.98, 9.68], [-0.71, 3.99, 10.21], [-0.71, 3.04, 10.53], [-2.13, 1.31, 11.55], [0.71, 4.73, 11.89], [-0.71, 2.38, 12.38], [-2.13, 3.46, 12.9], [-0.71, 1.28, 13.88], [0.71, 4.56, 14.39], [-0.71, 2.55, 14.89], [-0.71, 3.49, 15.23], [0.71, 5.23, 16.24], [-2.13, 1.81, 16.58], [-0.71, 4.16, 17.07], [-2.13, 3.08, 17.59], [-0.71, 0.9, 18.56], [-2.13, 1.98, 19.08], [-0.71, 3.99, 19.57], [-0.71, 3.05, 19.92], [-2.11, 1.31, 20.92], [0.72, 4.73, 21.26], [-0.7, 2.4, 21.78], [-2.14, 3.44, 22.27], [-0.69, 1.3, 23.27], [0.68, 4.58, 23.76], [-0.72, 2.66, 24.39], [-0.71, 3.61, 24.66], [0.41, 1.99, 41.3], [-0.53, 5.62, 40.84], [1.83, 4.17, 38.36], [-1.95, 3.44, 38.34], [0.41, 1.99, 38.5], [0.41, 1.99, 35.62], [-0.53, 5.62, 35.62], [1.83, 4.17, 32.87], [-1.95, 3.44, 32.87], [0.41, 1.99, 32.87], [0.33, 2.0, 30.15], [-0.53, 5.63, 30.05], [1.62, 4.24, 27.33], [-1.93, 3.52, 27.23], [0.44, 1.9, 27.55], [-9.03, 7.8, 41.3], [-9.98, 11.43, 40.84], [-7.61, 9.98, 38.36], [-11.39, 9.25, 38.34], [-9.04, 7.8, 38.5], [-9.04, 7.8, 35.62], [-9.98, 11.43, 35.62], [-7.62, 9.98, 32.87], [-11.4, 9.25, 32.87], [-9.04, 7.8, 32.87], [-9.07, 7.78, 30.15], [-9.95, 11.38, 29.92], [-7.65, 9.94, 27.15], [-11.63, 9.26, 27.42], [-9.02, 7.7, 27.43], [-4.31, 4.89, 41.3], [-5.26, 8.53, 40.84], [-2.89, 7.07, 38.36], [-6.67, 6.35, 38.34], [-4.31, 4.9, 38.5], [-4.31, 4.89, 35.62], [-5.26, 8.53, 35.62], [-2.89, 7.07, 32.87], [-6.67, 6.35, 32.87], [-4.31, 4.89, 32.87], [-4.17, 4.88, 30.15], [-5.29, 8.58, 29.96], [-2.73, 7.12, 27.25], [-6.45, 6.37, 27.52], [-4.32, 5.03, 27.6]], "largest_force_eV_per_A": 0.076}, "notes_on_the_results": {"warnings": ["Ba₃SnO has few states at its Fermi level, which its faces, strain or doping can therefore move, and it's calculated without spin–orbit coupling.", "The joined cell has rearranged, moving an atom of H in AlO₂H by 2.4 Å, and another search could end elsewhere.", "The crystals have begun to react or mix, and the values include that. These atoms have lost at least half of their shortest bonds to their own crystal, and are bonded to the other: 1 H of AlO₂H (from O to O) and 1 O of AlO₂H (from H to Ba)."]}, "run_times": ["structure search with the learned potential PET-MAD and D3 (269 atoms): 1,150 s on 16 vCPUs (AMD EPYC).", "r²SCAN+rVV10 potentials and edges of a bulk crystal in our DFT code (16 atoms): 8 s on 16 vCPUs (AMD EPYC).", "HSE06 band edges of a bulk crystal in our DFT code (16 atoms): 5 s on 16 vCPUs (AMD EPYC).", "r²SCAN+rVV10 relaxation of a slab in our DFT code, 4 runs (224 to 269 atoms): 431 to 3,931 s each on 16 vCPUs (Intel Xeon).", "r²SCAN+rVV10 single point of a slab in our DFT code, 3 runs (224 to 269 atoms): 235 to 660 s each on 60 vCPUs (AMD EPYC, Intel Xeon).", "r²SCAN+rVV10 relaxation of a slab in our DFT code, 2 runs (45 atoms): 368 to 442 s each on 16 vCPUs (Intel Xeon).", "r²SCAN+rVV10 single point of a slab in our DFT code, 2 runs (45 atoms): 327 to 409 s each on 16 vCPUs (Intel Xeon).", "r²SCAN+rVV10 relaxation of a slab in our DFT code (269 atoms): 3,655 s on 16 vCPUs (Intel Xeon).", "r²SCAN+rVV10 single point of a slab in our DFT code (224 atoms): 813 s on 16 vCPUs (Intel Xeon)."]}